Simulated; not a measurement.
{"property": "binding of a point defect to a dislocation", "host": "Ta", "host_structure": "bcc", "dislocation": "1/2⟨111⟩ 71° mixed dislocation", "burgers_vector": "1/2⟨111⟩, 2.84 Å long", "line": "⟨111⟩", "glide_plane": "{110}", "defect": "Ir in place of Ta", "series": ["Substitutes for Ta, and its vacancy, at the 1/2⟨111⟩ 71° mixed dislocation in Ta, by defect", "Ir in place of Ta at the dislocations of Ta, by dislocation", "Substitutional Ir at the 1/2⟨111⟩ 71° mixed dislocation in bcc elements, by host"], "definition": "The defect's energy in the perfect crystal less that at its best place found at the core, each over the same cell without it, so that a positive value means attraction. The defect is defined by the atoms added and removed, and may take any shape.", "cell": "A periodic cell of 414 atoms, 8.5 Å long along the line, has two straight dislocations of opposite sign. Each lies 19 Å from the nearest other, and the cell was strained to cancel its mean normal stresses across the line, which leaves shear stresses of up to 0.2 GPa. One dislocation takes the defect.", "method": "Plane-wave PAW DFT in our DFT code, at 0 K, with no vibrations or spin–orbit coupling. Every run has a cutoff of 330 eV (the middle of its fade, and below the program's default for many elements), with our DFT code's larger frozen core for Ta, and Gaussian smearing of 0.25 eV. PBEsol relaxed the structures, at its own lattice. The values in r²SCAN and RPBE are single points on those, scaled to each one's own volume. Each supercell's energy follows our DFT code's search for lower electronic states, magnetic ones included. The reference is a perfect supercell of 216 atoms with the same length along the line. Forces are under 0.02 eV/Å, with the atoms over 11 Å across the line from the defect held, on a 1×1×2 k-mesh that is shifted by a quarter step. Half-shifted meshes of 2×2×7 and 3×3×7 in the two cells, run from the same moments with no new search, change PBEsol's binding by +0.01 eV, which is added to each method's value. They also decide between places within 0.08 eV.", "search": "At the core the learned potential PET-MAD made 33 relaxations, from unlike sites and from random leaps. DFT relaxed 5 structures: the lowest of those and some sites picked for their strain or bonding. The perfect crystal was searched likewise, with 1 in DFT.", "known_errors": "This kind of calculation narrowly missed its check against measurements. r²SCAN gave 9 of 13 bindings within a factor of 1.5 (median error 18%), while H in Al, N in Fe, O in Ta and Ag in Al were 36 to 70% too weak. Differences between like cases had 13 of 16 signs right, but a median error of 53%, where 50% was allowed. That covers only the hosts Al, Fe, Ni, Cu, Ag, Ta and W. In a test with embedded-atom potentials, this cell bound a vacancy 14% more strongly in W and 15% more strongly in Fe than a cell over twice as wide. In 5 DFT repeats, a line at least half as long again changed the binding by 0.015 eV (3%) on average. In 11 random cases, a search twice as wide and from another seed changed none by over 0.03 eV (3%). On nine bindings in Al, Cu, Mo and W, eight of them in smaller cells, r²SCAN in VASP differed by 0.012 eV (2%) on average, and by at most 0.035 eV (9%). On 27 in Al, Nb and Ta it differed by 0.029 eV (4%) on average, and most for Fe, whose moments differed too: by 0.12 eV (14%) in Ta, and by 0.23 eV in Nb, where our DFT code found no binding. In 58 tests of r²SCAN, PBEsol and RPBE on small cells, these settings gave forces within 0.5% of those at 600 eV with the default cores.", "binding_energy_eV": {"PBEsol": 0.24, "r²SCAN": 0.31, "RPBE": 0.33}, "agreement": "All find attraction. They span 0.09 eV, or 31% of their mean size.", "second_code": {"about": "r²SCAN single points on the same structures and k-points, in VASP at 520 eV with its own PAW files and from the same starting moments, without the finer meshes' correction.", "binding_eV": {"VASP": 0.32, "our DFT code": 0.3}}, "by_place": {"about": "PBEsol's binding at each unlike place that it relaxed, on the relaxations' mesh, plus the finer meshes' change of the best place's binding. So the other rows can be 0.1 eV off.", "columns": ["x from the core's middle (Å)", "y", "the clean site's volume (% over the crystal's)", "nearest atoms", "binding (eV)"], "rows": [[-1.2, -0.8, -4.4, "11 Ta at 2.54–3.16 Å", 0.24], [1.2, -0.8, -4.3, "11 Ta at 2.54–3.16 Å", 0.25], [-3.7, -0.6, -1.4, "11 Ta at 2.56–3.19 Å", 0.02], [-2.6, -12.3, -0.2, "14 Ta at 2.78–3.30 Å", 0.02, "between the dislocations"], [-1.6, 2.0, 9.8, "11 Ta at 2.67–3.30 Å", -0.72]]}, "structures_in_PBEsol": {"about": "Of the main states. Atoms are given in Å from the guest, with z along the line, and at the core y normal to {110}. The crystal's nearest neighbours are 2.84 Å apart. A Löwdin charge depends on its basis, and suits only a comparison of the two places.", "clean_core": {"atoms_unlike_the_crystal's_by_common_neighbour_analysis_in_2.84_ang_of_line": {"other": 4}}, "at_the_core": {"ang_from_the_core's_middle": 1.4, "side": "the extra half-plane's (compressed)", "clean_site's_Voronoi_volume_percent_over_the_crystal's": -4.4, "nearest_atoms": "11 Ta at 2.54–3.16 Å", "ang_off_its_site": 0.17, "host_atoms_that_moved_over_0.3_bonds": 0, "Lowdin_charge_e": 0.34, "moment_added_to_the_cell_muB": 0.0, "atoms": ["Ir 0.00 0.00 0.00", "Ta 2.34 0.22 0.97", "Ta -2.37 0.34 -0.88", "Ta -1.30 -2.15 1.00", "Ta 1.23 -2.23 -0.93", "Ta 0.02 0.10 2.81", "Ta 0.03 0.11 -2.83", "Ta -0.28 2.54 1.25", "Ta -0.22 2.57 -1.53", "Ta 2.39 0.20 -1.82", "Ta -2.41 0.35 1.93", "Ta -1.33 -2.19 -1.85", "Ta 1.26 -2.26 1.90", "Ta 2.86 2.67 -0.32", "Ta -3.20 2.76 0.27"]}, "in_the_perfect_crystal": {"nearest_atoms": "14 Ta at 2.80–3.29 Å", "ang_off_its_site": 0.0, "host_atoms_that_moved_over_0.3_bonds": 0, "Lowdin_charge_e": 0.33, "moment_added_to_the_cell_muB": 0.0, "atoms": ["Ir 0.00 0.00 0.00", "Ta 1.32 -2.29 -0.94", "Ta -1.32 -2.29 0.94", "Ta -1.32 2.29 0.94", "Ta -2.64 0.00 -0.94", "Ta 1.32 2.29 -0.94", "Ta 2.65 0.00 0.94", "Ta 0.00 0.00 2.82", "Ta 0.00 0.00 -2.82", "Ta -1.34 -2.32 -1.90", "Ta 1.34 2.32 1.90", "Ta 1.34 -2.33 1.90", "Ta -1.34 2.33 -1.90", "Ta -2.68 0.00 1.91", "Ta 2.69 0.00 -1.91"]}}, "run_times": ["PBEsol relaxation of the host alone in the dipole's cell, with a search for lower electronic states, in our DFT code (414 atoms): 94 s on one H200.", "a search of a defect's sites and shapes, with the learned potential PET-MAD, 2 runs (216 to 414 atoms): 71 to 103 s each on 16 vCPUs (AMD EPYC, Intel Xeon).", "PBEsol relaxation of the defect in the dipole's cell, with a search for lower electronic states, in our DFT code, 5 runs (414 atoms): 88 to 92 s each on one H100.", "PBEsol single point of the host alone in the dipole's cell, on a finer mesh, in our DFT code (414 atoms): 33 s on one H200.", "PBEsol single point of the defect in the dipole's cell, on a finer mesh, in our DFT code, 2 runs (414 atoms): 29 to 32 s each on one H100.", "r²SCAN single point of the defect in the dipole's cell, with a search for lower electronic states, in our DFT code (414 atoms): 124 s on one H100.", "r²SCAN single point of the host alone in the dipole's cell, with a search for lower electronic states, in our DFT code (414 atoms): 128 s on one H100.", "RPBE single point of the defect in the dipole's cell, with a search for lower electronic states, in our DFT code (414 atoms): 71 s on one H100.", "RPBE single point of the host alone in the dipole's cell, with a search for lower electronic states, in our DFT code (414 atoms): 69 s on one H200.", "PBEsol relaxation of the host alone in the perfect supercell, with a search for lower electronic states, in our DFT code (216 atoms): 680 s on 16 vCPUs (AMD EPYC).", "PBEsol relaxation of the defect in the perfect supercell, with a search for lower electronic states, in our DFT code (216 atoms): 32 s on one H100.", "PBEsol single point of the host alone in the perfect supercell, on a finer mesh, in our DFT code (216 atoms): 20 s on one H200.", "PBEsol single point of the defect in the perfect supercell, on a finer mesh, in our DFT code (216 atoms): 19 s on one H100.", "r²SCAN single point of the defect in the perfect supercell, with a search for lower electronic states, in our DFT code (216 atoms): 42 s on one H100.", "r²SCAN single point of the host alone in the perfect supercell, with a search for lower electronic states, in our DFT code (216 atoms): 1,587 s on 16 vCPUs (AMD EPYC).", "RPBE single point of the defect in the perfect supercell, with a search for lower electronic states, in our DFT code (216 atoms): 26 s on one H100.", "RPBE single point of the host alone in the perfect supercell, with a search for lower electronic states, in our DFT code (216 atoms): 688 s on 16 vCPUs (AMD EPYC)."]}